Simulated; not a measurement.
{"material": "P-3m1 HfS₂(0001) on C2/m Sc₂Si₂O₇(010)", "family": "junctions of semiconductors and insulators", "design": {"substrate": "Sc2Si2O7", "film": "HfS2", "fit": 1}, "method": "One abrupt interface between two stoichiometric slabs in vacuum, at 0 K, with the film strained to the substrate. Indices are on the axes of each space group's standard setting. Each crystal was relaxed beforehand in r²SCAN+rVV10 in VASP. The learned potential PET-MAD ranked its faces and endings, and with D3 chose the arrangement, and but for magnetic metals and some other magnets set the film's thinning and inner displacements and each slab's far face, which DFT holds as they are. r²SCAN+rVV10 in our DFT code (PAW, 480 eV, dipole correction) relaxed up to 6 Å on each side of the interface, and the same atoms of each slab alone, for up to three pairs of endings. The values are those of the pair with the highest work of separation less the cost of its two cuts, which is the potential's less what the bare slabs gain in DFT. Band edges are those of the unstrained bulk crystals in HSE06, plus any spin–orbit shift from r²SCAN in VASP, lined up by the atoms' potentials in each slab's middle, and followed to the interface along any field there.", "check_against_measurements": {"summary": "The valence offsets were compared with published measurements on 103 pairs, whatever face was measured, and the conduction offsets on 40, many of them derived from measured gaps. They were 0.91 and 0.93 eV off (root mean square). Half of the valence offsets were within 0.38 eV, but 19 missed by over 1 eV, and the worst by 3.9 eV. Sorted afterwards, those with a face that is said to be made neutral by a partly filled plane, or with a warning of a field, did no better than predicting no change, and those with a gap of over 6 eV were about 1.2 eV off. The work and the dipole are unchecked. About a fifth of the library was added after this comparison: most of its magnets, ordered alloys and semimetals, every crystal of over 24 atoms, and those with Pr, Nd or a noble gas.", "properties": {"valence offset": {"bar": "missed, with a mean error in a change of 0.92 eV, against a bar of 0.35 and 1.76 for predicting no change", "least_change_taken_as_resolved": "0.95 eV"}, "conduction offset": {"bar": "missed, with a mean error in a change of 0.70 eV, against a bar of 0.35 and 1.42 for predicting no change", "least_change_taken_as_resolved": "0.95 eV"}}}, "warnings": ["Nothing tests how far the two crystals would react in time, or whether this interface could be grown. Other faces, endings or oxygen contents can give very different values."], "substrate": {"formula": "Sc2Si2O7", "space_group": "C2/m", "lattice_lengths_A": [6.513, 8.496, 4.681], "face": "(010)", "cells_in_the_ending": 1, "outer_planes_before_relaxing": "ScO₂, Si₂O₃ at 1.6 Å, ScO₂ at 3.1 Å", "on_the_relaxed_bare_face": "each element's outermost atom lies at a depth of 0.0 Å for O, 0.1 Å for Sc and 1.3 Å for Si", "hse06_gap_eV": 6.39, "r2scan_rvv10_gap_without_spin_orbit_coupling_eV": 4.94, "spin_orbit_coupling_included": false, "bare_ionisation_energy_eV": 7.29, "bare_electron_affinity_eV": 0.9}, "film": {"formula": "HfS2", "space_group": "P-3m1", "lattice_lengths_A": [3.63, 3.63, 5.885], "face": "(0001)", "cells_in_the_ending": 1, "outer_planes_before_relaxing": "S, Hf at 1.4 Å, S at 2.9 Å", "on_the_relaxed_bare_face": "each element's outermost atom lies at a depth of 0.0 Å for S and 1.5 Å for Hf", "note": "The lattice lengths are the unstrained crystal's, and the bare levels the strained film's.", "hse06_gap_eV": 1.85, "r2scan_rvv10_gap_without_spin_orbit_coupling_eV": 1.33, "spin_orbit_coupling_included": true, "bare_ionisation_energy_eV": 6.78, "bare_electron_affinity_eV": 4.94}, "fit": "8 cells of HfS₂(0001) on 3 of Sc₂Si₂O₇(010), with [11-20] along [101], in 89.2 Å² and 261 atoms; the film is strained by +1.9% and −4.1% in the plane and +1.2% along its normal", "values": {"valence_offset_eV": 0.39, "conduction_offset_eV": -4.15, "work_of_separation_J_per_m2": 0.41, "shortest_distance_across_A": 2.72, "interface_dipole_eV": -0.11, "alignment": "straddling (type I), with the lower conduction edge in HfS₂ and the higher valence edge in HfS₂"}, "standard_errors": {}, "definitions": {"valence_offset_eV": "The film's valence edge less the substrate's.", "conduction_offset_eV": "The film's conduction edge less the substrate's.", "work_of_separation_J_per_m2": "The energy to part the interface into two relaxed slabs, with the film still strained.", "shortest_distance_across_A": "The shortest distance between an atom of the substrate and one of the film.", "interface_dipole_eV": "How far joining raises the film's levels against the substrate's, from where a common vacuum level puts them."}, "search": ["the learned potential PET-MAD, with D3's dispersion, relaxed 32 placings, and has a work of separation of 0.55 J/m² for this one", "Sc₂Si₂O₇ ends, before relaxing and in one cell of its face, in ScO₂, Si₂O₃ at 1.6 Å, ScO₂ at 3.1 Å", "HfS₂ ends, before relaxing and in one cell of its face, in S, Hf at 1.4 Å, S at 2.9 Å"], "other_endings": [], "bonding": "shortest distance across 2.72 Å (S–Sc, the film's atom first); contacts within 1.17 times their covalent radii and 0.7 Å of both atoms' shortest: S–Sc 3.4 per nm² at 2.72–2.90 Å", "structure": {"cell_A": [[3.248, 6.353, 0.0], [-10.795, 6.353, 0.0], [0.0, 0.0, 57.6]], "symbols": "Sc O O Si Si O O O O O Sc Sc O O Si Si O O O O O Sc Sc O O Si Si O O O O O Sc Sc O O Si Si O O O O O Sc Sc O O Si Si O O O O O Sc Sc O O Si Si O O O O O Sc Sc O O Si Si O O O O O Sc Sc O O Si Si O O O O O Sc Sc O O Si Si O O O O O Sc Sc O O Si Si O O O O O Sc Sc O O Si Si O O O O O Sc Sc O O Si Si O O O O O Sc Sc O O Si Si O O O O O Sc Sc O O Si Si O O O O O Sc Sc O O Si Si O O O O O Sc S Hf S S Hf S S Hf S S Hf S S Hf S S Hf S S Hf S S Hf S S Hf S S Hf S S Hf S S Hf S S Hf S S Hf S S Hf S S Hf S S Hf S S Hf S S Hf S S Hf S S Hf S S Hf S S Hf S S Hf S S Hf S S Hf S S Hf S S Hf S S Hf S S Hf S S Hf S S Hf S", "substrate_atoms": 165, "positions_from_the_learned_potential_A": [[-6.83, 9.53, 7.3], [-5.4, 8.11, 7.22], [-6.83, 4.6, 7.22], [-7.67, 4.95, 8.55], [-4.56, 7.75, 8.55], [-3.77, 6.35, 8.41], [-5.71, 10.28, 8.75], [-3.27, 8.78, 8.75], [-6.77, 4.91, 9.92], [-5.46, 7.79, 9.92], [-6.83, 9.53, 10.33], [-6.11, 6.35, 11.26], [-6.18, 11.03, 11.57], [-2.8, 8.03, 11.57], [-3.74, 8.11, 12.9], [-5.24, 10.95, 12.9], [-4.49, 9.53, 12.9], [-4.96, 7.03, 12.9], [-7.27, 5.68, 12.9], [-2.81, 8.03, 14.24], [-6.17, 11.03, 14.24], [-6.11, 6.35, 14.52], [-6.83, 9.53, 15.53], [-5.45, 7.85, 15.81], [-6.78, 4.85, 15.81], [-7.7, 4.93, 17.15], [-4.52, 7.78, 17.15], [-3.77, 6.35, 17.15], [-5.68, 10.2, 17.15], [-3.3, 8.86, 17.15], [-6.78, 4.85, 18.49], [-5.45, 7.85, 18.49], [-6.83, 9.53, 18.77], [-6.11, 6.35, 19.78], [-6.17, 11.03, 20.06], [-2.81, 8.03, 20.06], [-3.74, 8.11, 21.4], [-5.24, 10.95, 21.4], [-4.49, 9.53, 21.4], [-4.96, 7.03, 21.4], [-7.27, 5.68, 21.4], [-2.81, 8.03, 22.72], [-6.18, 11.03, 22.72], [-6.11, 6.35, 23.06], [-6.81, 9.53, 24.01], [-5.45, 7.8, 24.37], [-6.78, 4.9, 24.36], [-7.66, 4.95, 25.76], [-4.56, 7.76, 25.76], [-3.8, 6.34, 25.89], [-5.71, 10.29, 25.58], [-3.27, 8.77, 25.58], [-6.77, 4.62, 27.05], [-5.45, 8.09, 27.06], [-6.86, 9.55, 27.08], [-0.72, 3.18, 7.3], [0.71, 1.76, 7.22], [-8.26, 10.95, 7.22], [1.69, 4.95, 8.55], [-9.24, 7.75, 8.55], [-8.45, 6.35, 8.41], [0.4, 3.93, 8.75], [-7.95, 8.78, 8.75], [-8.2, 11.27, 9.92], [0.65, 1.44, 9.92], [-0.72, 3.18, 10.33], [-0.0, 0.0, 11.26], [-0.07, 4.68, 11.57], [-7.48, 8.03, 11.57], [-8.42, 8.11, 12.9], [0.87, 4.6, 12.9], [1.62, 3.18, 12.9], [-9.64, 7.03, 12.9], [2.09, 5.68, 12.9], [-7.49, 8.03, 14.24], [-0.05, 4.68, 14.24], [-7.55, 12.71, 14.52], [-0.72, 3.18, 15.53], [0.66, 1.5, 15.81], [-8.21, 11.2, 15.81], [1.66, 4.93, 17.15], [-9.2, 7.78, 17.15], [-8.45, 6.35, 17.15], [0.44, 3.85, 17.15], [-7.99, 8.86, 17.15], [-8.21, 11.2, 18.49], [0.66, 1.5, 18.49], [-0.72, 3.18, 18.77], [-7.55, 12.71, 19.78], [-0.05, 4.68, 20.06], [-7.49, 8.03, 20.06], [-8.42, 8.11, 21.4], [0.87, 4.6, 21.4], [1.62, 3.18, 21.4], [-9.64, 7.03, 21.4], [2.09, 5.68, 21.4], [-7.48, 8.03, 22.72], [-0.08, 4.68, 22.71], [-7.54, 12.7, 23.05], [-0.71, 3.18, 23.98], [0.67, 1.43, 24.37], [-8.2, 11.23, 24.32], [1.69, 4.95, 25.7], [-9.22, 7.75, 25.75], [-8.43, 6.36, 25.89], [0.41, 3.92, 25.54], [-7.95, 8.79, 25.57], [-8.25, 11.02, 27.02], [0.71, 1.74, 27.06], [-0.72, 3.17, 27.02], [-2.15, 9.53, 7.3], [-0.72, 8.11, 7.22], [-2.15, 4.6, 7.22], [-2.99, 4.95, 8.55], [0.12, 7.75, 8.55], [0.91, 6.35, 8.41], [-4.28, 3.93, 8.75], [-1.84, 2.42, 8.75], [-2.09, 4.91, 9.92], [-0.78, 7.79, 9.92], [-5.4, 3.18, 10.33], [-1.43, 6.35, 11.26], [-4.75, 4.68, 11.57], [-1.37, 1.67, 11.57], [-2.31, 1.75, 12.9], [-3.81, 4.6, 12.9], [-3.06, 3.18, 12.9], [-0.28, 7.03, 12.9], [-2.59, 5.68, 12.9], [-1.38, 1.67, 14.24], [-4.74, 4.68, 14.24], [-1.43, 6.35, 14.52], [-5.4, 3.18, 15.53], [-0.77, 7.85, 15.81], [-2.1, 4.85, 15.81], [-3.02, 4.93, 17.15], [0.16, 7.78, 17.15], [0.91, 6.35, 17.15], [-4.24, 3.85, 17.15], [-1.87, 2.5, 17.15], [-2.1, 4.85, 18.49], [-0.77, 7.85, 18.49], [-5.4, 3.18, 18.77], [-1.43, 6.35, 19.78], [-4.74, 4.68, 20.06], [-1.38, 1.67, 20.06], [-2.31, 1.75, 21.4], [-3.81, 4.6, 21.4], [-3.06, 3.18, 21.4], [-0.28, 7.03, 21.4], [-2.59, 5.68, 21.4], [-1.36, 1.67, 22.71], [-4.75, 4.68, 22.72], [-1.44, 6.36, 23.05], [-2.16, 9.53, 24.01], [-0.78, 7.83, 24.32], [-2.11, 4.92, 24.36], [-3.0, 4.95, 25.75], [0.13, 7.76, 25.7], [0.91, 6.35, 25.75], [-4.28, 3.91, 25.57], [-1.84, 2.43, 25.54], [-2.14, 4.61, 27.06], [-0.73, 8.04, 27.02], [-2.12, 9.51, 27.08], [-0.6, 5.45, 50.38], [-2.34, 4.36, 48.93], [-0.56, 3.28, 47.47], [-0.67, 5.39, 44.46], [-2.41, 4.31, 43.0], [-0.63, 3.23, 41.55], [-0.67, 5.39, 38.5], [-2.41, 4.31, 37.04], [-0.63, 3.23, 35.59], [-0.75, 5.32, 32.55], [-2.52, 4.29, 31.14], [-0.72, 3.15, 29.69], [-9.51, 8.62, 50.38], [-0.45, 1.18, 48.93], [-9.47, 6.46, 47.47], [-9.58, 8.56, 44.46], [-0.52, 1.13, 43.0], [-9.54, 6.4, 41.55], [-9.58, 8.56, 38.5], [-0.52, 1.13, 37.04], [-9.54, 6.4, 35.59], [-9.67, 8.5, 32.55], [-0.58, 1.0, 31.11], [-9.6, 6.29, 29.68], [-2.23, 2.27, 50.38], [-0.72, 7.54, 48.93], [1.06, 6.46, 47.47], [-2.3, 2.21, 44.46], [-0.78, 7.48, 43.0], [1.0, 6.4, 41.55], [-2.3, 2.21, 38.5], [-0.78, 7.48, 37.04], [1.0, 6.4, 35.59], [-2.38, 2.15, 32.52], [-0.86, 7.4, 31.08], [0.93, 6.32, 29.63], [-7.89, 11.8, 50.38], [1.17, 4.36, 48.93], [-7.85, 9.64, 47.47], [-7.96, 11.74, 44.46], [1.1, 4.31, 43.0], [-7.91, 9.58, 41.55], [-7.96, 11.74, 38.5], [1.1, 4.31, 37.04], [-7.91, 9.58, 35.59], [-8.05, 11.66, 32.59], [1.04, 4.25, 31.12], [-7.97, 9.47, 29.68], [-6.0, 8.62, 50.38], [-7.74, 7.54, 48.93], [-5.96, 6.46, 47.47], [-6.07, 8.56, 44.46], [-7.8, 7.48, 43.0], [-6.03, 6.4, 41.55], [-6.07, 8.56, 38.5], [-7.8, 7.48, 37.04], [-6.03, 6.4, 35.59], [-6.16, 8.48, 32.61], [-7.87, 7.36, 31.15], [-6.1, 6.31, 29.71], [-4.11, 5.45, 50.38], [-5.85, 4.36, 48.93], [-4.07, 3.28, 47.47], [-4.18, 5.39, 44.46], [-5.92, 4.31, 43.0], [-4.14, 3.23, 41.55], [-4.18, 5.39, 38.5], [-5.92, 4.31, 37.04], [-4.14, 3.23, 35.59], [-4.25, 5.32, 32.62], [-6.02, 4.26, 31.22], [-4.26, 3.21, 29.67], [-7.62, 5.45, 50.38], [-6.11, 10.71, 48.93], [-4.33, 9.64, 47.47], [-7.7, 5.39, 44.46], [-6.18, 10.66, 43.0], [-4.4, 9.58, 41.55], [-7.7, 5.39, 38.5], [-6.18, 10.66, 37.04], [-4.4, 9.58, 35.59], [-7.8, 5.31, 32.65], [-6.24, 10.57, 31.18], [-4.48, 9.52, 29.71], [-2.49, 8.62, 50.38], [-4.23, 7.54, 48.93], [-2.45, 6.46, 47.47], [-2.56, 8.56, 44.46], [-4.29, 7.48, 43.0], [-2.51, 6.4, 41.55], [-2.56, 8.56, 38.5], [-4.29, 7.48, 37.04], [-2.51, 6.4, 35.59], [-2.61, 8.47, 32.59], [-4.37, 7.41, 31.15], [-2.62, 6.35, 29.66]], "relaxed_positions_A": [[-6.83, 9.53, 7.3], [-5.4, 8.11, 7.22], [-6.83, 4.6, 7.22], [-7.67, 4.95, 8.55], [-4.56, 7.75, 8.55], [-3.77, 6.35, 8.41], [-5.71, 10.28, 8.75], [-3.27, 8.78, 8.75], [-6.77, 4.91, 9.92], [-5.46, 7.79, 9.92], [-6.83, 9.53, 10.33], [-6.11, 6.35, 11.26], [-6.18, 11.03, 11.57], [-2.8, 8.03, 11.57], [-3.74, 8.11, 12.9], [-5.24, 10.95, 12.9], [-4.49, 9.53, 12.9], [-4.96, 7.03, 12.9], [-7.27, 5.68, 12.9], [-2.81, 8.03, 14.24], [-6.17, 11.03, 14.24], [-6.11, 6.35, 14.52], [-6.83, 9.53, 15.53], [-5.45, 7.85, 15.81], [-6.78, 4.85, 15.81], [-7.7, 4.93, 17.15], [-4.52, 7.78, 17.15], [-3.77, 6.35, 17.15], [-5.68, 10.2, 17.15], [-3.3, 8.86, 17.15], [-6.78, 4.85, 18.49], [-5.45, 7.85, 18.49], [-6.83, 9.53, 18.77], [-6.11, 6.35, 19.78], [-6.17, 11.03, 20.06], [-2.81, 8.03, 20.06], [-3.74, 8.11, 21.4], [-5.24, 10.95, 21.4], [-4.49, 9.53, 21.4], [-4.96, 7.03, 21.4], [-7.27, 5.68, 21.4], [-2.81, 8.03, 22.73], [-6.17, 11.03, 22.73], [-6.11, 6.35, 23.04], [-6.82, 9.53, 23.98], [-5.46, 7.8, 24.38], [-6.77, 4.91, 24.37], [-7.66, 4.95, 25.76], [-4.57, 7.76, 25.76], [-3.79, 6.35, 25.92], [-5.7, 10.28, 25.58], [-3.28, 8.78, 25.58], [-6.79, 4.62, 27.08], [-5.44, 8.1, 27.08], [-6.86, 9.55, 27.03], [-0.72, 3.18, 7.3], [0.71, 1.76, 7.22], [-8.26, 10.95, 7.22], [1.69, 4.95, 8.55], [-9.24, 7.75, 8.55], [-8.45, 6.35, 8.41], [0.4, 3.93, 8.75], [-7.95, 8.78, 8.75], [-8.2, 11.27, 9.92], [0.65, 1.44, 9.92], [-0.72, 3.18, 10.33], [-0.0, 0.0, 11.26], [-0.07, 4.68, 11.57], [-7.48, 8.03, 11.57], [-8.42, 8.11, 12.9], [0.87, 4.6, 12.9], [1.62, 3.18, 12.9], [-9.64, 7.03, 12.9], [2.09, 5.68, 12.9], [-7.49, 8.03, 14.24], [-0.05, 4.68, 14.24], [-7.55, 12.71, 14.52], [-0.72, 3.18, 15.53], [0.66, 1.5, 15.81], [-8.21, 11.2, 15.81], [1.66, 4.93, 17.15], [-9.2, 7.78, 17.15], [-8.45, 6.35, 17.15], [0.44, 3.85, 17.15], [-7.99, 8.86, 17.15], [-8.21, 11.2, 18.49], [0.66, 1.5, 18.49], [-0.72, 3.18, 18.77], [-7.55, 12.71, 19.78], [-0.05, 4.68, 20.06], [-7.49, 8.03, 20.06], [-8.42, 8.11, 21.4], [0.87, 4.6, 21.4], [1.62, 3.18, 21.4], [-9.64, 7.03, 21.4], [2.09, 5.68, 21.4], [-7.48, 8.03, 22.73], [-0.07, 4.68, 22.72], [-7.54, 12.7, 23.03], [-0.72, 3.18, 23.96], [0.66, 1.43, 24.38], [-8.2, 11.24, 24.34], [1.69, 4.95, 25.7], [-9.23, 7.75, 25.75], [-8.43, 6.36, 25.91], [0.41, 3.92, 25.54], [-7.96, 8.79, 25.56], [-8.25, 11.02, 27.04], [0.71, 1.74, 27.08], [-0.71, 3.18, 27.0], [-2.15, 9.53, 7.3], [-0.72, 8.11, 7.22], [-2.15, 4.6, 7.22], [-2.99, 4.95, 8.55], [0.12, 7.75, 8.55], [0.91, 6.35, 8.41], [-4.28, 3.93, 8.75], [-1.84, 2.42, 8.75], [-2.09, 4.91, 9.92], [-0.78, 7.79, 9.92], [-5.4, 3.18, 10.33], [-1.43, 6.35, 11.26], [-4.75, 4.68, 11.57], [-1.37, 1.67, 11.57], [-2.31, 1.75, 12.9], [-3.81, 4.6, 12.9], [-3.06, 3.18, 12.9], [-0.28, 7.03, 12.9], [-2.59, 5.68, 12.9], [-1.38, 1.67, 14.24], [-4.74, 4.68, 14.24], [-1.43, 6.35, 14.52], [-5.4, 3.18, 15.53], [-0.77, 7.85, 15.81], [-2.1, 4.85, 15.81], [-3.02, 4.93, 17.15], [0.16, 7.78, 17.15], [0.91, 6.35, 17.15], [-4.24, 3.85, 17.15], [-1.87, 2.5, 17.15], [-2.1, 4.85, 18.49], [-0.77, 7.85, 18.49], [-5.4, 3.18, 18.77], [-1.43, 6.35, 19.78], [-4.74, 4.68, 20.06], [-1.38, 1.67, 20.06], [-2.31, 1.75, 21.4], [-3.81, 4.6, 21.4], [-3.06, 3.18, 21.4], [-0.28, 7.03, 21.4], [-2.59, 5.68, 21.4], [-1.36, 1.67, 22.72], [-4.75, 4.68, 22.73], [-1.44, 6.36, 23.03], [-2.16, 9.53, 23.98], [-0.78, 7.83, 24.34], [-2.09, 4.93, 24.38], [-3.0, 4.96, 25.75], [0.13, 7.76, 25.7], [0.91, 6.36, 25.79], [-4.27, 3.92, 25.56], [-1.85, 2.44, 25.54], [-2.15, 4.61, 27.08], [-0.73, 8.05, 27.04], [-2.12, 9.52, 27.03], [-0.6, 5.44, 50.4], [-2.34, 4.35, 48.94], [-0.56, 3.28, 47.49], [-0.67, 5.38, 44.47], [-2.41, 4.3, 43.02], [-0.63, 3.22, 41.56], [-0.67, 5.38, 38.52], [-2.41, 4.3, 37.06], [-0.63, 3.22, 35.61], [-0.75, 5.32, 32.58], [-2.52, 4.27, 31.17], [-0.72, 3.14, 29.71], [-9.51, 8.62, 50.4], [-0.45, 1.18, 48.94], [-9.47, 6.46, 47.49], [-9.58, 8.56, 44.47], [-0.52, 1.12, 43.02], [-9.54, 6.4, 41.56], [-9.58, 8.56, 38.52], [-0.52, 1.12, 37.06], [-9.54, 6.4, 35.61], [-9.68, 8.49, 32.58], [-0.58, 1.0, 31.13], [-9.6, 6.28, 29.7], [-2.23, 2.27, 50.4], [-0.72, 7.53, 48.94], [1.06, 6.46, 47.49], [-2.3, 2.2, 44.47], [-0.78, 7.48, 43.02], [1.0, 6.4, 41.56], [-2.3, 2.2, 38.52], [-0.78, 7.48, 37.06], [1.0, 6.4, 35.61], [-2.39, 2.13, 32.55], [-0.86, 7.4, 31.08], [0.93, 6.3, 29.66], [-7.89, 11.8, 50.4], [1.17, 4.35, 48.94], [-7.85, 9.63, 47.49], [-7.96, 11.73, 44.47], [1.1, 4.3, 43.02], [-7.91, 9.57, 41.56], [-7.96, 11.73, 38.52], [1.1, 4.3, 37.06], [-7.91, 9.57, 35.61], [-8.05, 11.64, 32.61], [1.03, 4.24, 31.15], [-7.98, 9.46, 29.7], [-6.0, 8.62, 50.4], [-7.74, 7.53, 48.94], [-5.96, 6.46, 47.49], [-6.07, 8.56, 44.47], [-7.8, 7.48, 43.02], [-6.03, 6.4, 41.56], [-6.07, 8.56, 38.52], [-7.8, 7.48, 37.06], [-6.03, 6.4, 35.61], [-6.16, 8.47, 32.63], [-7.87, 7.36, 31.16], [-6.11, 6.3, 29.72], [-4.11, 5.44, 50.4], [-5.85, 4.35, 48.94], [-4.07, 3.28, 47.49], [-4.19, 5.38, 44.47], [-5.92, 4.3, 43.02], [-4.14, 3.22, 41.56], [-4.19, 5.38, 38.52], [-5.92, 4.3, 37.06], [-4.14, 3.22, 35.61], [-4.26, 5.31, 32.64], [-6.02, 4.24, 31.22], [-4.25, 3.2, 29.69], [-7.63, 5.44, 50.4], [-6.11, 10.71, 48.94], [-4.34, 9.63, 47.49], [-7.7, 5.38, 44.47], [-6.18, 10.65, 43.02], [-4.4, 9.57, 41.56], [-7.7, 5.38, 38.52], [-6.18, 10.65, 37.06], [-4.4, 9.57, 35.61], [-7.8, 5.3, 32.67], [-6.25, 10.56, 31.18], [-4.48, 9.51, 29.73], [-2.49, 8.62, 50.4], [-4.23, 7.53, 48.94], [-2.45, 6.46, 47.49], [-2.56, 8.56, 44.47], [-4.29, 7.48, 43.02], [-2.51, 6.4, 41.56], [-2.56, 8.56, 38.52], [-4.29, 7.48, 37.06], [-2.51, 6.4, 35.61], [-2.62, 8.47, 32.61], [-4.37, 7.4, 31.15], [-2.61, 6.32, 29.68]], "largest_force_eV_per_A": 0.039}, "run_times": ["structure search with the learned potential PET-MAD and D3 (261 atoms): 606 s on 16 vCPUs (AMD EPYC).", "r²SCAN+rVV10 potentials and edges of a bulk crystal in our DFT code, 2 runs (3 to 11 atoms): 5 s each on 16 vCPUs (AMD EPYC).", "HSE06 band edges of a bulk crystal in our DFT code, 2 runs (3 to 11 atoms): 7 to 8 s each on 16 vCPUs (AMD EPYC).", "r²SCAN+rVV10 relaxation of a slab in our DFT code, 3 runs (96 to 261 atoms): 83 to 1,581 s each on 16 vCPUs (Intel Xeon).", "r²SCAN+rVV10 single point of a slab in our DFT code, 3 runs (96 to 261 atoms): 61 to 840 s each on 16 vCPUs (AMD EPYC, Intel Xeon)."]}